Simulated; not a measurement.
{"series": "Adsorption of B2H6 on bare oxides", "what_changes": "the oxide", "about": "These values are gathered from the members' own records, and the series may have further members that aren't given here. A pair of members is compared in the methods that have both. The methods disagree on it if two put it in opposite orders, each by more than any stated margin, and it's otherwise too close to tell if one is within that margin. Signs are counted likewise. A percentage is null where the mean size is within the margin. Agreement between methods doesn't show that they're right.", "quantities": [{"quantity": "adsorption energy, in eV", "methods_and_checks": ["Plane-wave PAW DFT, with one adsorbate in a periodic slab's cell. A learned potential proposed the poses, r²SCAN+rVV10 relaxed the best, and the other functionals took its lowest structure, which they relaxed again on metals and left as it was elsewhere, so another form may be lower in them. Each value is for the lowest structure found in which the adsorbate stays whole, counted from the clean slab and the free adsorbate, and is negative for binding. A member that reacted in every start, or in effect in its lowest structure, is missing. Reactions weren't searched for and no barrier was calculated, so a member with no remark on a lower product may be only metastable too. Members can also differ in their cell, as each one's coverage shows, and unlike surfaces in their slab's thickness and in how fully they're ended."], "members": [{"member": "bare MgO(100)", "note": "0.7 per nm²; no bond to the surface; the search also met a lower product of a reaction, at -1.25 eV in r²SCAN+rVV10; its class is unchecked against measurements", "r²SCAN+rVV10": -0.33, "rev-vdW-DF2": -0.27, "RPBE-D3": -0.46, "HSE06-D3": -0.45, "ωB97M-V": -0.33}, {"member": "bare α-Al₂O₃(0001)", "note": "0.7 per nm²; H partly bonded to the surface's Al at 1.90 Å; its class is unchecked against measurements", "r²SCAN+rVV10": -0.66, "rev-vdW-DF2": -0.6, "RPBE-D3": -0.61, "HSE06-D3": -0.72, "ωB97M-V": -0.63}, {"member": "bare α-quartz SiO₂(0001), closed by siloxane bridges", "note": "0.7 per nm²; no bond to the surface; its class is unchecked against measurements", "r²SCAN+rVV10": -0.25, "rev-vdW-DF2": -0.24, "RPBE-D3": -0.27, "HSE06-D3": -0.29, "ωB97M-V": -0.28}, {"member": "bare anatase TiO₂(101)", "note": "0.9 per nm²; H partly bonded to the surface's Ti at 2.44 Å; its class is unchecked against measurements", "r²SCAN+rVV10": -0.46, "rev-vdW-DF2": -0.37, "RPBE-D3": -0.41, "HSE06-D3": -0.5, "ωB97M-V": -0.48}, {"member": "bare Cu₂O(111)", "note": "0.8 per nm²; H bonded to the surface's Cu at 1.60 Å; counted from another form of the clean slab, 0.12 eV below its first in r²SCAN+rVV10; the search also met a lower product of a reaction, at -1.46 eV in r²SCAN+rVV10; its class is unchecked against measurements", "r²SCAN+rVV10": -0.79, "rev-vdW-DF2": -0.66, "RPBE-D3": -0.85, "HSE06-D3": -0.89, "ωB97M-V": -0.85}, {"member": "bare wurtzite ZnO(10-10)", "note": "0.7 per nm²; H partly bonded to the surface's Zn at 1.99 Å; the search also met a lower product of a reaction, at -1.77 eV in r²SCAN+rVV10; its class is unchecked against measurements", "r²SCAN+rVV10": -0.73, "rev-vdW-DF2": -0.62, "RPBE-D3": -0.71, "HSE06-D3": -0.68, "ωB97M-V": -0.66}, {"member": "bare β-Ga₂O₃(010)", "note": "0.7 per nm²; H partly bonded to the surface's Ga at 1.99 Å; counted from a metastable form of the clean slab; the search also met a lower product of a reaction, at -2.62 eV in r²SCAN+rVV10; its class is unchecked against measurements", "r²SCAN+rVV10": -0.76, "rev-vdW-DF2": -0.59, "RPBE-D3": -0.49, "HSE06-D3": -0.73, "ωB97M-V": -0.67}, {"member": "bare bixbyite Y₂O₃(111)", "note": "0.5 per nm²; H bonded to the surface's Y at 2.48 Å; the search also met a lower product of a reaction, at -2.82 eV in r²SCAN+rVV10; its class is unchecked against measurements", "r²SCAN+rVV10": -0.67, "rev-vdW-DF2": -0.59, "RPBE-D3": -0.58, "HSE06-D3": -0.71, "ωB97M-V": -0.66}, {"member": "bare monoclinic ZrO₂(-111)", "note": "0.8 per nm²; H partly bonded to the surface's Zr at 2.38 Å; the search also met a lower product of a reaction, at -1.77 eV in r²SCAN+rVV10; its class is unchecked against measurements", "r²SCAN+rVV10": -0.58, "rev-vdW-DF2": -0.5, "RPBE-D3": -0.5, "HSE06-D3": -0.64, "ωB97M-V": -0.61}, {"member": "bare bixbyite In₂O₃(111)", "note": "0.6 per nm²; H partly bonded to the surface's In at 2.38 Å; the search also met a lower product of a reaction, at -2.01 eV in r²SCAN+rVV10; that product may have a partly filled band, so its energy may depend more than usual on the coverage; its class is unchecked against measurements; its own record has a doubt", "r²SCAN+rVV10": -0.61, "rev-vdW-DF2": -0.47, "RPBE-D3": -0.39, "HSE06-D3": -0.6, "ωB97M-V": -0.58}, {"member": "bare rutile SnO₂(110)", "note": "0.8 per nm²; H partly bonded to the surface's Sn at 2.24 Å; the search also met a lower product of a reaction, at -3.75 eV in r²SCAN+rVV10; that product may have a partly filled band, so its energy may depend more than usual on the coverage; its class is unchecked against measurements; its own record has a doubt", "r²SCAN+rVV10": -0.85, "rev-vdW-DF2": -0.69, "RPBE-D3": -0.58, "HSE06-D3": -0.83, "ωB97M-V": -0.86}, {"member": "bare hexagonal La₂O₃(0001)", "note": "0.8 per nm²; H partly bonded to the surface's La at 2.85 Å; the search also met a lower product of a reaction, at -1.78 eV in r²SCAN+rVV10; its class is unchecked against measurements", "r²SCAN+rVV10": -0.37, "rev-vdW-DF2": -0.3, "RPBE-D3": -0.32, "HSE06-D3": -0.45, "ωB97M-V": -0.38}, {"member": "bare monoclinic HfO₂(-111)", "note": "0.8 per nm²; H bonded to the surface's Hf at 2.32 Å; the search also met a lower product of a reaction, at -1.85 eV in r²SCAN+rVV10; its class is unchecked against measurements", "r²SCAN+rVV10": -0.61, "rev-vdW-DF2": -0.52, "RPBE-D3": -0.49, "HSE06-D3": -0.65, "ωB97M-V": -0.63}], "agreement": {"margin": 0.05, "all methods": {"on_each_member's_sign": {"agree": 13, "disagree": 0}, "on_each_pair's_order": {"agree": 44, "disagree": 5, "too_close_to_tell": 29}}, "rev-vdW-DF2 against r²SCAN+rVV10": {"on_each_member's_sign": {"agree": 13, "disagree": 0}, "on_each_pair's_order": {"agree": 62, "disagree": 0, "too_close_to_tell": 16}, "mean_difference": 0.0962, "mean_absolute_difference_as_percent_of_the_mean_size": 16.3, "mean_absolute_difference_in_changes_between_members_as_percent_of_their_mean_size": 23.9}, "RPBE-D3 against r²SCAN+rVV10": {"on_each_member's_sign": {"agree": 13, "disagree": 0}, "on_each_pair's_order": {"agree": 54, "disagree": 5, "too_close_to_tell": 19}, "mean_difference": 0.0777, "mean_absolute_difference_as_percent_of_the_mean_size": 18.6, "mean_absolute_difference_in_changes_between_members_as_percent_of_their_mean_size": 63.8}, "HSE06-D3 against r²SCAN+rVV10": {"on_each_member's_sign": {"agree": 13, "disagree": 0}, "on_each_pair's_order": {"agree": 60, "disagree": 1, "too_close_to_tell": 17}, "mean_difference": -0.0362, "mean_absolute_difference_as_percent_of_the_mean_size": 9.0, "mean_absolute_difference_in_changes_between_members_as_percent_of_their_mean_size": 27.3}, "ωB97M-V against r²SCAN+rVV10": {"on_each_member's_sign": {"agree": 13, "disagree": 0}, "on_each_pair's_order": {"agree": 57, "disagree": 0, "too_close_to_tell": 21}, "mean_difference": 0.00385, "mean_absolute_difference_as_percent_of_the_mean_size": 5.3, "mean_absolute_difference_in_changes_between_members_as_percent_of_their_mean_size": 21.9}}}]}